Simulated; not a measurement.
{"formula": "Fr2KNbTe4", "space_group": "I-42m", "property": "orbital make-up of the electronic states", "method": {"name": "r²SCAN+rVV10, with Löwdin's projections of the states", "program": "our DFT code", "known_error": "In our tests on 61 crystals, our DFT code and VASP agreed within 0.05 eV on a centre and 1 point on a share nine times in ten, but another choice of orbitals often changes a share by 10 to 60% of itself, and typically moves a centre by 0.1 eV, or by 0.3 for an early metal's d and 0.7 for a metal's p."}, "notes": ["Our DFT code projects the states on free atoms' orbitals, made orthogonal by Löwdin's method, and our own script averages over energy, so counts and shares are approximate.", "A shell's centre is the mean energy of the middle 80% of its filled states, over all its element's atoms, and its marks are the means around their 10% and 90% points. Its count includes its share of the bonds, so a formally empty shell has one too.", "Energies are from the valence-band top, and states are counted down to −17 eV. A shell may have gaps between its marks, so its centre is a mean and needn't be a level. Weight in a distant band can pull a mark far out, and the centre too.", "The shares of the highest filled and the lowest empty state are means over any states that are degenerate with them. Those within 0.3 eV can differ, since a flatter band nearby can outweigh that state.", "The rest of the states lies in shells that aren't named, such as most elements' outer s, or in no orbital, as between the atoms. Most metals' empty p shells aren't projected on, so their neighbours' counts and shares take in part of that weight.", "These states are calculated without spin–orbit coupling, which would split Te 5p.", "The remaining notes are on the crystal's structure and ground state.", "Nearly all the compounds of Fr from which the hull is built are copies of like elements' compounds, so a missing competing phase is likelier than usual.", "The gap in r²SCAN+rVV10 is typically 20 to 30% too narrow, by our tests.", "With spin–orbit coupling a gap in r²SCAN+rVV10 is usually too narrow, so it needn't be nearer the real one than the gap without."], "structure": {"cell": {"a": 9.275, "c": 8.414}, "sites": [["Fr", "4c", 0, 0.5, 0], ["K", "2a", 0, 0, 0], ["Nb", "2b", 0, 0, 0.5], ["Te", "8i", 0.1631, 0.1631, 0.3181]], "relaxed_in": "r²SCAN+rVV10", "starting_structure": "a guess, made by putting other elements into another crystal's structure, with its cell estimated from like compounds, by learned potentials and a fit to DFT's volumes"}, "values": {"filled_shells": {"K 3p": {"electrons_per_atom": 6.0, "centre_eV": -13.68, "lower_mark_eV": -13.7, "upper_mark_eV": -13.6}, "Nb 4d": {"electrons_per_atom": 4.0, "centre_eV": -1.69, "lower_mark_eV": null, "upper_mark_eV": -1.2}, "Te 5s": {"electrons_per_atom": 1.8, "centre_eV": -9.8, "lower_mark_eV": -10.1, "upper_mark_eV": -8.8}, "Te 5p": {"electrons_per_atom": 4.7, "centre_eV": -1.17, "lower_mark_eV": -2.1, "upper_mark_eV": -0.3}}, "shares_within_0.3_eV_of_the_valence_band_top_percent": {"Te 5p": 95, "Nb 4d": 1, "the rest": 3}, "shares_within_0.3_eV_of_the_conduction_band_bottom_percent": {"Nb 4d": 63, "Te 5p": 18, "Te 5s": 1, "the rest": 19}, "shares_of_the_highest_filled_state_percent": {"Te 5p": 98, "the rest": 2}, "shares_of_the_lowest_empty_state_percent": {"Nb 4d": 67, "Te 5p": 10, "the rest": 23}}, "ground_state": {"method": "r²SCAN+rVV10", "program": "our DFT code", "energy_above_hull_meV_per_atom": 5, "magnetic_order": "none"}, "notes_on_the_results": {"notes": ["Part of Nb 4d lies far down, among the s bands, which pull its lower mark down to −4.8 eV, so that isn't given as a value.", "The highest energy at which K 3p holds most of the states is −13.62 eV, and the next band begins 3.40 eV above that."]}, "run_times": {"this_property": ["Our DFT code, r²SCAN+rVV10 single point with density of states (8 atoms, 4×4×4 k-mesh, 9×9×9 k-mesh for the density of states): 27 s on 16 vCPUs (AMD EPYC)."]}}